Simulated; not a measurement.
{"property": "cleavage with guests", "host": "MoSi2", "host_structure": "C11b", "plane": "(0 0 1)", "guest": "Sb on Si sites", "coverage": "2.44 per nm², which is 1 in 4 of the plane's own cells", "series": ["The cleavage of C11b MoSi2 on (0 0 1), with guests on Si sites, 1 in 4 cells", "The cleavage of C11b MoSi2 on (0 0 1), with Sb on Si sites"], "definition": "The guests lie in an ordered sheet at the cut. The work of separation is the energy to part the crystal at a cut, per unit area, and so is the sum of the two new faces' energies. The rigid one moves the two sides apart with no atom relaxed, and the traction is its slope with the opening. The relaxed work's change for each guest is the guest's energy on the new face less that in the crystal, which is the segregation energy in Rice and Wang's theory of embrittlement. A negative one weakens the crystal. The number of guests is fixed, as in a fast fracture, and every cell is neutral. The relaxed work takes them from their lowest form in the crystal to their lowest on a face, and the rigid one parts the crystal as it has relaxed around them. The rigid values are those of one cut. The cut one layer further along, or one that leaves the guests on the other half, can be weaker. Other defects of the same atoms in the crystal, such as an interstitial guest beside a vacancy, weren't searched, and may be lower. The z axis is the plane's normal, so a slab's upper face is (0 0 1).", "method": "r²SCAN in VASP 6.6.1 (a patched build), on 36 sites that are 11.7 Å thick, in a cell of 6.40 × 6.40 Å, with about 12.5 Å of vacuum once they're apart. The learned potential PET-MAD ranked the plane's cuts, of which r²SCAN's lowest was taken, and searched the clean faces for a reconstruction in this cell. It then relaxed the guest from the faces' outermost Si sites, and from each sort of Si site in the crystal, in 22 relaxations. r²SCAN relaxed the lowest forms, and every value and structure here is DFT's. In the crystal the plane's lattice and the cell's lean were held, and its height relaxed on the coarser mesh, so the traction at no opening isn't quite zero. The guest was given no moment of its own in its relaxations. In the guest's relaxations, the host's own atoms were given moments only on a face whose clean form has some. Proposed forms in which a layer peels off were left out, since in a metastable crystal they begin another phase. So were clean faces on which the search's heat or hard shakes had put an atom on another element's site, or sunk one metal below another, which takes diffusion. The slab's middle, with 12 of its atoms, was held as in the crystal. The rest was relaxed on 16 k-points, and the energy is on 49 k-points, with Methfessel–Paxton smearing of 0.2 eV and, where its faces differ, a dipole correction. A relaxation had that only if the slab has a gap and its two vacuum levels differ by over 1 eV. The closed cell has the same points in the plane, and its cut was opened by lengthening its third vector, with fewer points along that as it opens, which can move the curve's tail by up to 3% of the work. All values are from plane waves to 600 eV and the PAW datasets Mo_sv_GW, Si and Sb_d_GW. Stresses were corrected for the basis's Pulay stress. Moments, parallel on each face, were tried on any d elements among the atoms that lose bonds. A magnetic state is given if it's over 4 meV lower, so where moments are just setting in, a traction can be too high by a few per cent of the peak. PBEsol, RPBE and r²SCAN+rVV10 repeated the key energies, and the traction at r²SCAN's peak, as single points on its structures, strained to their own lattices, but for r²SCAN+rVV10, which is on r²SCAN's. The other functionals had the starting moments of r²SCAN's magnetic states, and tried no others. Bader's charges are from critic2. Neighbours are listed out to 3.14 Å, or to 1.22 times the nearest one's distance if that is more, and gaps are those on the k-mesh. There is no spin–orbit coupling, zero-point motion or temperature.", "known_errors": "Values of this sort haven't been checked against measurements. In a few tests, a finer k-mesh, a thicker slab or single points in a second code, our DFT code, moved a guest's change in the relaxed work by about 0.01 eV, or under 1% of its cell's work. A harder search of 9 random cases moved none by over 0.01 eV. Those forms are included, but a face, or a guest on a site, may have a lower one too. The changes in the rigid work and the traction depend far more on the guest's form, and on how it lies to the cut: with N in AlN, two equally low forms give the first as 0.0 and −1.0 eV. ", "change_in_the_relaxed_work_eV_per_guest": {"r2SCAN": -2.98, "PBEsol": -2.85, "RPBE": -2.91, "r2SCAN+rVV10": -2.93}, "agreement_on_that_change": "The methods agree on the sign. They span 0.13 eV, or 4% of their mean size.", "change_in_the_relaxed_work_percent": {"r2SCAN": -23.7, "PBEsol": -21.2, "RPBE": -25.7, "r2SCAN+rVV10": -20.9}, "change_in_the_rigid_work_eV_per_guest": {"r2SCAN": -2.11, "PBEsol": -2.0, "RPBE": -2.01, "r2SCAN+rVV10": -2.07}, "change_in_the_peak_traction_percent": {"r2SCAN": -11.4, "PBEsol": -11.8, "RPBE": -13.2, "r2SCAN+rVV10": -10.9}, "agreement_on_the_traction's_change": "The methods agree on the sign. They span 2.3 percentage points, or 19% of their mean size.", "relaxed_work_of_separation_J_per_m2": {"with_guests": {"r2SCAN": 3.76, "PBEsol": 4.15, "RPBE": 3.23, "r2SCAN+rVV10": 4.33}, "clean": {"r2SCAN": 4.93, "PBEsol": 5.27, "RPBE": 4.35, "r2SCAN+rVV10": 5.48}}, "peak_traction_GPa": {"with_guests": {"r2SCAN": 31.3, "PBEsol": 31.6, "RPBE": 28.0, "r2SCAN+rVV10": 32.4}, "clean": {"r2SCAN": 35.4, "PBEsol": 35.8, "RPBE": 32.2, "r2SCAN+rVV10": 36.3}}, "cut": {"bonds_broken_in_the_cell": "8 Mo–Si of 2.62 Å, 16 Si–Si of 2.63 Å", "outermost_atoms": "4 Si on both faces", "gap_between_its_atomic_planes_ang": 1.33}, "perfect_crystal_r2SCAN": {"space_group": "I4/mmm (139)", "conventional_cell_to_which_the_indices_refer": {"a_ang": 3.202, "c_ang": 7.817}, "atoms": [{"element": "Si", "neighbours_ang": "1 Si at 2.575, 4 Mo at 2.605, 1 Mo at 2.621, 4 Si at 2.628", "bader_charge_e": -0.05}, {"element": "Mo", "neighbours_ang": "8 Si at 2.605, 2 Si at 2.621", "bader_charge_e": 0.09}]}, "guest_in_the_crystal_r2SCAN": {"distance_from_the_cut's_middle_ang": 0.66, "neighbours_ang": "5 Mo at 2.677, 5 Si at 2.718, 4 Si at 3.202", "bader_charge_e": -0.02, "expansion_along_the_normal_ang": 0.09, "starts_on_the_coarser_mesh": [{"start": "one of the search's", "ended": "as the one given"}], "structure": {"cell_ang": [[6.404, 0.0, 0.0], [0.0, 6.404, 0.0], [-1.601, -1.601, 11.821]], "atoms_ang": ["Si 0.062 0.062 0.724", "Mo 1.599 -1.600 1.973", "Si -0.008 -0.008 3.293", "Si 1.601 -1.600 4.614", "Mo 3.200 -3.204 5.904", "Si 1.594 -1.595 7.191", "Si 3.202 -3.202 8.465", "Mo 4.832 -4.832 9.817", "Si 0.062 3.141 0.725", "Mo 1.600 1.600 2.006", "Si -0.008 3.209 3.295", "Si 1.601 1.601 4.620", "Mo 3.200 0.002 5.905", "Si 1.594 1.594 7.193", "Si 3.202 0.000 8.530", "Mo 4.832 -1.572 9.817", "Si 3.202 0.000 11.133", "Si 3.141 0.062 0.725", "Mo 4.804 -1.600 2.031", "Si 3.209 -0.008 3.295", "Si 4.804 -1.600 4.626", "Mo 6.406 -3.204 5.905", "Si 4.809 -1.595 7.192", "Si 6.405 -3.202 8.530", "Mo 7.976 -4.833 9.815", "Si 6.404 -3.202 11.133", "Si 3.141 3.141 0.725", "Mo 4.804 1.599 1.973", "Si 3.210 3.210 3.292", "Si 4.804 1.601 4.614", "Mo 6.406 0.002 5.897", "Si 4.809 1.594 7.191", "Si 6.405 0.001 8.507", "Mo 7.976 -1.572 9.817", "Si 6.404 0.000 11.121", "Sb 3.202 -3.202 11.179"]}}, "guest_on_a_face_r2SCAN": {"face": "upper", "height_over_the_host's_outermost_atom_ang": 0.57, "neighbours_ang": "4 Mo at 2.905, 1 Si at 3.072, 4 Si at 3.280", "bader_charge_e": 0.01, "work_function_eV": {"upper_face": 4.28, "lower_face": 4.6}, "starts_on_the_coarser_mesh": [{"start": "one of the search's", "ended": "as the one given"}], "structure": {"cell_ang": [[6.404, 0.0, 0.0], [0.0, 6.404, 0.0], [0.0, 0.0, 22.9]], "atoms_ang": ["Si 0.001 -0.001 6.362", "Mo 1.602 -1.602 7.571", "Si 0.001 -0.001 8.850", "Si 1.602 -1.602 10.159", "Mo 3.203 -3.203 11.446", "Si 1.602 -1.602 12.734", "Si 3.203 -3.203 14.078", "Mo 4.802 -4.801 15.327", "Si 0.001 3.201 6.355", "Mo 1.602 1.601 7.571", "Si 0.001 3.201 8.843", "Si 1.602 1.600 10.159", "Mo 3.203 -0.001 11.446", "Si 1.602 1.600 12.734", "Si 3.203 -0.001 14.013", "Mo 4.802 -1.604 15.327", "Si 3.203 -0.001 16.439", "Si 3.203 -0.001 6.355", "Mo 4.804 -1.602 7.571", "Si 3.203 -0.001 8.843", "Si 4.804 -1.602 10.159", "Mo 6.405 -3.203 11.446", "Si 4.804 -1.602 12.734", "Si 6.405 -3.203 14.013", "Mo 8.009 -4.801 15.327", "Si 6.405 -3.203 16.439", "Si 3.203 3.201 6.363", "Mo 4.804 1.601 7.571", "Si 3.203 3.201 8.849", "Si 4.804 1.600 10.159", "Mo 6.405 -0.001 11.446", "Si 4.804 1.600 12.734", "Si 6.405 -0.001 14.069", "Mo 8.009 -1.604 15.327", "Si 6.405 -0.001 16.579", "Sb 3.203 -3.203 17.150"]}}, "clean_slab_r2SCAN": {"work_function_eV": 4.6, "largest_move_from_the_crystal's_sites_ang": 0.11}, "rigid_opening_with_guests_r2SCAN": {"columns": ["opening_ang", "energy_J_per_m2", "traction_GPa"], "rows": ["0 | 0.0 | -0.11", "0.25 | 0.351 | 24.0", "0.45 | 0.91 | 30.5", "0.57 | 1.283 | 31.3", "0.65 | 1.533 | 31.0", "0.9 | 2.27 | 27.0", "1.4 | 3.287 | 13.8", "2.2 | 3.905 | 3.99", "apart | 4.216 | –"]}, "rigid_opening_clean_r2SCAN": {"columns": ["opening_ang", "energy_J_per_m2", "traction_GPa"], "rows": ["0 | 0.0 | 0.0", "0.25 | 0.401 | 27.4", "0.45 | 1.034 | 34.5", "0.58 | 1.489 | 35.4", "0.65 | 1.736 | 35.1", "0.9 | 2.577 | 31.8", "1.4 | 3.857 | 18.7", "2.2 | 4.687 | 5.09", "apart | 5.039 | –"]}, "run_times": ["r²SCAN relaxation of the crystal, in VASP (3 atoms): 440 s on 16 vCPUs (AMD EPYC).", "a search of cuts and their faces on the learned potential PET-MAD (9 atoms): 59 s on 16 vCPUs (Intel Xeon).", "r²SCAN relaxation of a slab, in VASP (9 atoms): 159 s on 16 vCPUs (Intel Xeon).", "r²SCAN trial of moments, in VASP (9 atoms): 284 s on 16 vCPUs (AMD EPYC).", "r²SCAN relaxation of a slab, from a shake, in VASP (9 atoms): 330 s on 16 vCPUs (AMD EPYC).", "a search of faces in a wider cell on the learned potential PET-MAD (36 atoms): 459 s on 16 vCPUs (AMD EPYC).", "r²SCAN relaxation of a slab, in VASP, 2 runs (36 atoms): 299 to 867 s each on 32 vCPUs (AMD EPYC).", "r²SCAN trial of moments, in VASP (36 atoms): 1,728 s on 32 vCPUs (AMD EPYC).", "r²SCAN relaxation of a slab, from a shake, in VASP (36 atoms): 1,895 s on 32 vCPUs (AMD EPYC).", "a search of a guest's sites on the learned potential PET-MAD (36 atoms): 95 s on 16 vCPUs (AMD EPYC).", "r²SCAN single point of the closed cell, in VASP, 3 runs (36 atoms): 225 to 822 s each on 32 vCPUs (AMD EPYC, Intel Xeon).", "r²SCAN single point of a slab, in VASP, 4 runs (36 atoms): 482 to 3,504 s each on 32 vCPUs (AMD EPYC, Intel Xeon).", "r²SCAN single point of a partly opened cut, in VASP, 14 runs (36 atoms): 621 to 991 s each on 32 vCPUs (AMD EPYC, Intel Xeon).", "PBEsol relaxation of the crystal, in VASP (3 atoms): 74 s on 16 vCPUs (AMD EPYC).", "PBEsol single point of the closed cell, in VASP, 2 runs (36 atoms): 348 to 751 s each on 32 vCPUs (AMD EPYC).", "PBEsol single point of a slab, in VASP, 4 runs (36 atoms): 273 to 679 s each on 32 vCPUs (AMD EPYC).", "PBEsol single point of a partly opened cut, in VASP, 2 runs (36 atoms): 374 to 589 s each on 32 vCPUs (AMD EPYC).", "RPBE relaxation of the crystal, in VASP (3 atoms): 117 s on 16 vCPUs (AMD EPYC).", "RPBE single point of the closed cell, in VASP, 2 runs (36 atoms): 337 to 651 s each on 32 vCPUs (AMD EPYC).", "RPBE single point of a slab, in VASP, 4 runs (36 atoms): 384 to 747 s each on 32 vCPUs (AMD EPYC).", "RPBE single point of a partly opened cut, in VASP, 2 runs (36 atoms): 376 to 652 s each on 32 vCPUs (Intel Xeon).", "r²SCAN+rVV10 single point of the closed cell, in VASP, 2 runs (36 atoms): 371 to 548 s each on 32 vCPUs (AMD EPYC, Intel Xeon).", "r²SCAN+rVV10 single point of a slab, in VASP, 4 runs (36 atoms): 496 to 1,140 s each on 32 vCPUs (AMD EPYC, Intel Xeon).", "r²SCAN+rVV10 single point of a partly opened cut, in VASP, 2 runs (36 atoms): 758 to 942 s each on 32 vCPUs (AMD EPYC).", "r²SCAN relaxation of the crystal with its guest, in VASP (36 atoms): 776 s on 32 vCPUs (AMD EPYC)."]}